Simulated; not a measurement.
{"series": "Wet etching by H₂O₂ with HCl, as an oxidant, with 3 further water molecules: Si–SiH₃, with OH or SiH₃ on the centre", "what_changes": "the number of SiH₃ groups on the centre", "about": "These values are gathered from the members' own records, and the series may have further members that aren't given here. A pair of members is compared in the methods that have both. The methods disagree on it if two put it in opposite orders, each by more than any stated margin, and it's otherwise too close to tell if one is within that margin. Signs are counted likewise. A percentage is null where the mean size is within the margin. Agreement between methods doesn't show that they're right.", "quantities": [{"quantity": "the free-energy barrier at 25 °C, in kJ/mol, as the largest rise from the separate reactants, their complex or an intermediate", "methods_and_checks": ["Each cluster is a free molecule, whose name gives the bond that breaks after a dash, or as atoms 1 and 2 of its SMILES, and one step's rate isn't a film's etch rate. The functionals' values are def2-TZVPD single points by PySCF 2.15.1, in SMD water unless another continuum is named, on B3LYP-D4's structures, which a learned potential proposed, and with B3LYP-D4's vibrations. Any CCSD(T) is Psi4 1.11's DLPNO, with MP2's correction to the basis limit and ωB97M-V's solvation. The separate reactants are the cluster alone, and the etchant with its waters, each at 1 mol/L but for water, which is pure. Every method's barrier is along the path whose top is the lowest found by ωB97M-V, though it may start from a minimum beside that path, and every method's highest free energy is on that same path, which needn't be the lowest by the other methods. These calculations missed their check against measurements. ωB97M-V's barriers are 13 kJ/mol (17%) off on average for molecules in water, and order 49 of 53 clearly different pairs rightly, but its differences are about as far off as the measured ones are large. Against films' etch rates it's 27 kJ/mol (30%) off for Si, Ge and their compounds, and 44 (54%) too low for metals' oxides. It orders only 24 of 35 clear pairs of films rightly, and wrongly makes nitride faster than silica in dilute HF, and Ge slower than Si in H₂O₂.", "In our oxidations by peroxides, ωB97M-V is on average 14 kJ/mol (about 12% of the barrier) above CCSD(T) at 100 highest saddles whose O–O is over 1.7 Å, by up to 49, but on average level with it at 292 shorter ones. So a barrier with a long O–O is probably too high, and its choice between two mechanisms with unlike O–O lengths is unreliable.", "The products' complex is the lowest oxidised form that was found, which may lie further steps beyond the last saddle.", "The etchant's parts start together, and the cost of bringing them together from a dilute bath is left out."], "members": [{"member": "Si(OH)₃–SiH₃", "note": "Oxidation in several steps. Its zero leaves out the coming together of Cl⁻, H₃O⁺ and H₂O₂ from a dilute bath, whose free energy is +42 kJ/mol by ωB97M-V at 1 mol/L, from three waters round each.", "ωB97M-V": 90.4, "PBE0-D3(BJ)": 74.7, "r²SCAN-D4": 58.2, "LC-ωPBE-D3(BJ)": 107.0, "ωB97M-V in C-PCM": 82.8}, {"member": "Si(SiH₃)(OH)₂–SiH₃", "note": "Oxidation in several steps. Its zero leaves out the coming together of Cl⁻, H₃O⁺ and H₂O₂ from a dilute bath, whose free energy is +42 kJ/mol by ωB97M-V at 1 mol/L, from three waters round each.", "ωB97M-V": 89.1, "PBE0-D3(BJ)": 72.9, "r²SCAN-D4": 51.8, "LC-ωPBE-D3(BJ)": 106.7, "ωB97M-V in C-PCM": 84.7}, {"member": "Si(SiH₃)₂(OH)–SiH₃", "note": "Oxidation in several steps. Its zero leaves out the coming together of Cl⁻, H₃O⁺ and H₂O₂ from a dilute bath, whose free energy is +42 kJ/mol by ωB97M-V at 1 mol/L, from three waters round each.", "ωB97M-V": 115.7, "PBE0-D3(BJ)": 102.9, "LC-ωPBE-D3(BJ)": 135.4, "ωB97M-V in C-PCM": 128.3}, {"member": "Si(SiH₃)₃–SiH₃", "note": "Oxidation in one step. Its zero leaves out the coming together of Cl⁻, H₃O⁺ and H₂O₂ from a dilute bath, whose free energy is +42 kJ/mol by ωB97M-V at 1 mol/L, from three waters round each. Its record lists a doubt.", "ωB97M-V": 127.7, "PBE0-D3(BJ)": 120.5, "LC-ωPBE-D3(BJ)": 144.7, "ωB97M-V in C-PCM": 133.9}]}, {"quantity": "the path's highest free energy above the separate reactants at 25 °C, in kJ/mol", "methods_and_checks": ["Each cluster is a free molecule, whose name gives the bond that breaks after a dash, or as atoms 1 and 2 of its SMILES, and one step's rate isn't a film's etch rate. The functionals' values are def2-TZVPD single points by PySCF 2.15.1, in SMD water unless another continuum is named, on B3LYP-D4's structures, which a learned potential proposed, and with B3LYP-D4's vibrations. Any CCSD(T) is Psi4 1.11's DLPNO, with MP2's correction to the basis limit and ωB97M-V's solvation. The separate reactants are the cluster alone, and the etchant with its waters, each at 1 mol/L but for water, which is pure. Every method's barrier is along the path whose top is the lowest found by ωB97M-V, though it may start from a minimum beside that path, and every method's highest free energy is on that same path, which needn't be the lowest by the other methods. These calculations missed their check against measurements. ωB97M-V's barriers are 13 kJ/mol (17%) off on average for molecules in water, and order 49 of 53 clearly different pairs rightly, but its differences are about as far off as the measured ones are large. Against films' etch rates it's 27 kJ/mol (30%) off for Si, Ge and their compounds, and 44 (54%) too low for metals' oxides. It orders only 24 of 35 clear pairs of films rightly, and wrongly makes nitride faster than silica in dilute HF, and Ge slower than Si in H₂O₂.", "In our oxidations by peroxides, ωB97M-V is on average 14 kJ/mol (about 12% of the barrier) above CCSD(T) at 100 highest saddles whose O–O is over 1.7 Å, by up to 49, but on average level with it at 292 shorter ones. So a barrier with a long O–O is probably too high, and its choice between two mechanisms with unlike O–O lengths is unreliable.", "The products' complex is the lowest oxidised form that was found, which may lie further steps beyond the last saddle.", "The etchant's parts start together, and the cost of bringing them together from a dilute bath is left out."], "members": [{"member": "Si(OH)₃–SiH₃", "ωB97M-V": 90.4, "PBE0-D3(BJ)": 74.7, "r²SCAN-D4": 58.2, "LC-ωPBE-D3(BJ)": 107.0, "ωB97M-V in C-PCM": 82.8}, {"member": "Si(SiH₃)(OH)₂–SiH₃", "ωB97M-V": 89.1, "PBE0-D3(BJ)": 72.9, "r²SCAN-D4": 51.8, "LC-ωPBE-D3(BJ)": 106.7, "ωB97M-V in C-PCM": 84.7}, {"member": "Si(SiH₃)₂(OH)–SiH₃", "ωB97M-V": 115.7, "PBE0-D3(BJ)": 102.9, "LC-ωPBE-D3(BJ)": 135.4, "ωB97M-V in C-PCM": 128.3}, {"member": "Si(SiH₃)₃–SiH₃", "ωB97M-V": 127.7, "PBE0-D3(BJ)": 120.5, "LC-ωPBE-D3(BJ)": 144.7, "ωB97M-V in C-PCM": 133.9}]}]}